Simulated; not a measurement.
{"reaction": "MoOF4 + SiCl2 → MoO(SiCl2F)F3", "what": "Insertion in the gas: SiCl2 inserts into the Mo–F bond.", "about": "One reaction of two uncharged molecules in the gas. The first is a precursor for atomic layer or chemical vapour deposition, a fragment of one or the product of its earlier exchanges, and the other a co-reactant, etchant, by-product or radical that it may meet. Such reactions run where doses overlap, and are only analogues of those on a surface. The reaction was listed by rule, so the same pair may react faster in another way, and its molecules may never have been made. Each is taken as a monomer, though some, such as BH3 and many of Al's, dimerise. Formulas show which atoms are joined, and no multiple bonds.", "method": {"program": "PySCF 2.15.1, in Gaussian basis sets with density fitting. Elements beyond Kr have scalar-relativistic core potentials, and lighter ones no relativity.", "search": "The learned potential OrbMol-v2 searched each molecule's shapes, conformers and spins. It sought the path from random guesses with the bonds half made, and by drawing the free molecules together, and followed each saddle down on both sides. Isomers of one complex are taken to interconvert freely.", "structures": "The lowest few forms of each molecule and the lowest path's saddles were relaxed in ωB97X-D3(BJ), in def2-TZVP with def2-SVP on C and H. So were that path's intermediates, and the reactants' complex and the deepest one where the potential binds them by over 34 kJ/mol, in one whole spin. That functional also gave the harmonic vibrations (by finite differences), the dipoles, the Mayer bond orders and the Hirshfeld charges, whose free atoms are spherical, spin-restricted Hartree–Fock ones.", "energies": "Single points on those structures in def2-TZVPD, with no counterpoise correction. ωB97M-V is the main method, and each molecule has the spin that is lowest in it. Open shells are unrestricted, and so is a singlet saddle, pair's complex or molecule with a partly filled d shell, where ωB97X-D3(BJ) finds that lower. Those states were tested for stability only in that functional, from which the others start. The d⁰ molecules of Cr, Ru and Os were tested too, unless a doubt says otherwise, but are taken as open shells only where all four functionals prefer that by 8 kJ/mol or more, since exact exchange favours it. Other singlet molecules are restricted and untested. r²SCAN has no exact exchange, and usually puts barriers too low. Spin–orbit coupling is left out, but for the levels of free O, OH and halogen atoms, which are from separate first-order PBE0 runs in our DFT code.", "CCSD(T)": "On restricted Hartree–Fock orbitals with a frozen core, in def2-TZVPP, plus MP2's change on going to def2-QZVPP. It isn't extrapolated to a complete basis. Transition metals' outer s and p shells, and the d shells of Ga to Br and In to I, are correlated in these valence bases with no counterpoise correction, which overbinds their saddles and complexes (by up to 26 kJ/mol, or 39%, in a few tests in MP2).", "thermal_terms": "Ideal gases at 1 bar, of rigid rotors with unscaled harmonic vibrations, each in one conformer. The entropy of modes under about 100 cm⁻¹ is damped by Grimme's formula. All the methods share these terms.", "rates": "Transition-state theory from the free reactants over each saddle, with Eckart's tunnelling. That is in series with their meeting, as hard spheres 5 Å across, and with the products' parting, by detailed balance with such a meeting (or for a single product, with its falling apart at kT/h). They're forward rates, in the limit of high pressure, with any complex in a steady state. An error of 10 kJ/mol changes one eightfold at 300 °C. The shared entropies' error can be tenfold too, and isn't in the spread."}, "known_errors": ["Against measurements on small molecules, ωB97M-V missed three of our five marks. Its reaction enthalpies are off by 7 kJ/mol on average (8%) in 27 cases with no transition metal, which passed, and by 20 (24%) in 14 with one, which missed. Its 16 rates of abstraction are off threefold on average, which passed. Its 12 other rates are off twentyfold, and their changes between like cases by 106%, which missed. The worst are its only two of transition metals: Ti(NMe2)4 with NH3 is ten million times too slow, for no known reason, and Fe(CO)4 with H2, which changes spin, 20,000 times too fast. Its 20 activation energies are off by 7 kJ/mol (42%), which missed. In that order CCSD(T), which lacks that Ti case, is off by 6%, 16%, elevenfold, eightfold and 21%. Four more cases have no calculated rate. Nearly all the rates are of silanes and germanes, and none is of Mo, W, Ru, Rh or Ir, nor of an exchange between centres, a silylation, an addition to an oxo or a transfer of O.", "In 47 random cases with a rate, most of them small, a separate search from other random starts gave one over ten times higher in 1 (2%), by 300,000 times, and over ten times lower in 2.", "DFT refines only the potential's lowest saddle for a stage, unless that fails. "], "molecules": {"MoOF4": {"spin": "singlet", "reacting_bonds": ["Mo–F 1.84 Å, order 0.90"], "charges_e": ["Mo +1.13"], "dipole_D": 0.24, "symmetry_number": 4}, "SiCl2": {"spin": "singlet", "dipole_D": 0.89, "symmetry_number": 2}, "MoO(SiCl2F)F3": {"spin": "singlet", "reacting_bonds": ["Mo–Si 2.53 Å, order 0.88", "Si–F 1.58 Å, order 1.19"], "charges_e": ["Mo +0.93", "Si +0.29"], "dipole_D": 0.53, "symmetry_number": 1}}, "the_parted_bond_in_the_product": "Mo–F 3.47 Å, order 0.00", "reaction_enthalpy_at_298_K_kJ_mol": {"ωB97M-V": -176.4, "PW6B95-D3(BJ)": -179.8, "PBE0-D3(BJ)": -186.3, "r²SCAN-D4": -177.7, "CCSD(T)": -186.5, "range": "10.1 kJ/mol, 6% of their mean size", "signs": "agree"}, "of_which_zero_point_kJ_mol": 5.8, "reaction_entropy_at_298_K_J_mol_K": -153.4, "ωB97M-V_reaction_free_energy_at_1_bar_kJ_mol": {"100 °C": -118.4, "200 °C": -102.0, "300 °C": -85.7, "400 °C": -69.4}, "paths": [{"whole_spin": "singlet", "tries": 64, "path": "The lowest found. A lower one may exist.", "stages": [{"no_barrier": "On the potential the free reactants can fall together into the product with no barrier. ωB97X-D3(BJ) single points at 20 places on that approach, from +0 to -225 kJ/mol over those molecules in their lowest spins, show none over 4 kJ/mol, though one between two of them wouldn't show, and that functional and basis tend to bind more than ωB97M-V does."}], "lowest_complexes_found": [{"what": "the reactants' complex", "enthalpy_over_the_free_reactants_at_298_K_kJ_mol": {"ωB97M-V": -37.5, "PW6B95-D3(BJ)": -37.7, "PBE0-D3(BJ)": -32.6, "r²SCAN-D4": -35.6, "range": "5.1 kJ/mol, 14% of their mean size", "signs": "agree"}, "entropy_at_298_K_J_mol_K": -157.9, "parting": ["Mo–F 2.02 Å, order 0.44"], "forming": ["Mo–Si 3.36 Å, order 0.04", "Si–F 1.92 Å, order 0.45"], "other_bonds_between_the_two": ["Mo–Cl 2.67 Å, order 0.51"], "charge_on_the_first_reactants_atoms_e": 0.09}]}], "rates": {"no_saddle": "The methods enter only by the reaction's free energy, so their agreement says nothing of the rate's error.", "°C": [100, 200, 300, 400], "log10_rate_constant_cm3_per_molecule_and_s": {"hard spheres": [-9.6, -9.5, -9.5, -9.4]}, "ωB97M-V_log10_chance_per_collision": [0.0, 0.0, 0.0, 0.0], "ωB97M-V_limited_at_300_°C_by": "the reactants' meeting, so this is only a ceiling, and the need to line up can make the real rate far lower"}, "doubts": ["A single product has to lose its energy in collisions, so at a reactor's low pressure the rate can be far lower, or the product may fall apart in another way."], "run_times": ["search over shapes, conformers and spins, with the learned potential OrbMol-v2, 3 runs (3 to 9 atoms): 10 to 28 s each on 4 vCPUs (AMD EPYC).", "ωB97X-D3(BJ) relaxations and vibrations, and single points in four functionals, in PySCF (6 atoms): 175 s on 8 vCPUs (AMD EPYC).", "ωB97X-D3(BJ) relaxations and vibrations, and single points in four functionals, in PySCF (3 atoms): 74 s on 4 vCPUs (AMD EPYC).", "ωB97X-D3(BJ) relaxations and vibrations, and single points in four functionals, in PySCF (9 atoms): 730 s on 16 vCPUs (AMD EPYC).", "search for a reaction's path, with the learned potential OrbMol-v2 (9 atoms): 155 s on 16 vCPUs (AMD EPYC).", "ωB97X-D3(BJ) single points along a path, in PySCF (9 atoms): 246 s on 16 vCPUs (AMD EPYC).", "ωB97X-D3(BJ) relaxation of a complex, its vibrations, and single points in four functionals, in PySCF (9 atoms): 1,211 s on 16 vCPUs (Intel Xeon).", "CCSD(T) in a triple-zeta basis, and MP2 in that and a quadruple-zeta one, in PySCF (6 atoms): 485 s on 8 vCPUs (AMD EPYC).", "CCSD(T) in a triple-zeta basis, and MP2 in that and a quadruple-zeta one, in PySCF (3 atoms): 32 s on 4 vCPUs (AMD EPYC).", "CCSD(T) in a triple-zeta basis, and MP2 in that and a quadruple-zeta one, in PySCF (9 atoms): 3,140 s on 16 vCPUs (AMD EPYC)."]}